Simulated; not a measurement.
{"formula": "YAu3Al2", "space_group": "Cmmm", "property": "Bader charges", "method": {"name": "r²SCAN, with Bader's analysis of the density", "program": "our DFT code", "known_error": "In our tests on over 100 crystals, our DFT code's and VASP's mean charges of an element differed by 0.01 e in the median, and by about 0.3 e at most, in perchlorates, where our DFT code's match a calculation with all the electrons."}, "notes": ["Sites are numbered by element in the order of the structure's list, and are given only where an element's atoms differ by 0.05 e or more.", "A Bader charge is not an oxidation state: in a salt it's usually smaller, and in an alloy it also counts how the atoms share the space.", "Our own script averages the atoms' charges, and gives any maximum of the density on a bond between two like atoms of a non-metal or metalloid to those atoms.", "Electrons between the atoms, as in an electride, count as an atom's unless the density has a maximum there.", "The values leave out spin–orbit coupling."], "structure": {"cell": {"a": 5.344, "b": 9.527, "c": 4.428}, "sites": [["Y", "2a", 0, 0, 0], ["Au", "2c", 0.5, 0, 0.5], ["Au", "4i", 0, 0.3174, 0], ["Al", "4f", 0.25, 0.25, 0.5]], "relaxed_in": "r²SCAN", "starting_structure": "a guess, made by putting other elements into a known structure and scaling its cell"}, "values": {"mean_charges_e": {"Y": 1.82, "Au": -1.56, "Al": 1.43}, "charges_of_unlike_sites_e": {"Au1": -1.4, "Au2": -1.64}, "mean_basin_volumes_Å3": {"Y": 16.1, "Au": 25.3, "Al": 10.3}}, "ground_state": {"method": "r²SCAN", "program": "our DFT code", "energy_above_hull_meV_per_atom": 43, "magnetic_order": "none"}, "run_times": {"this_property": ["Our DFT code, r²SCAN single point with Bader charges (6 atoms, 891 k-points): 22 s on 4 vCPUs (AMD EPYC)."]}}